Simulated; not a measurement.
{"film": "amorphous Sn–Zn oxide (Sn:Zn = 1:1)", "defect": "an oxygen vacancy", "series": "Oxygen vacancies in amorphous Sn–Zn oxide (Sn:Zn = 1:1), from site to site", "method": "Plane-wave PAW DFT in our DFT code, at the one k-point (¼, ¼, ¼) and at the film's own fixed lattice. r²SCAN found the structures, with the middle of a smooth cutoff at 330 eV in the searches and then at 540 eV. HSE06, DD-PBE0 and HISS are single points at those structures, at 510 eV. DD-PBE0 has 1/ε∞ = 0.263 of exact exchange, by the film's calculated ε∞, and HISS is a double range-separated hybrid. An even number of electrons was relaxed without spin, and then tested for a lower magnetic state in r²SCAN, but in the hybrids only at saddles with a narrow gap. \"HSE06, relaxed\" is no single point, but has each structure converged again in HSE06. At each charge DFT relaxed starting structures about the site, and for a full shell that stayed there a learned potential proposed more. The lowest form at the site was taken, which needn't be the lowest in the cell. Where hops were searched, it then settled, step by step, into any lower minimum that it reaches with its electrons kept, either over less than 0.2 eV or, if that minimum is no hop away, by a way no higher than its lowest hop. Values are for the settled form unless they say otherwise. A vacancy lies at that O site of the perfect film which is left over when all O are matched to those by the least movement, so it can move while trapped electrons stay on some of the same metals. An ionised one often settles at another site, and its main level then includes that move. Annealing, which wasn't done, would let an ionised one find lower sites and the glass close up further about it, and so raise its levels. Where no other start held two electrons, some moved metals or an O by 1 to 3 Å to make room for them, and how fast such a form arises is unknown. A hop moves an O or H by over 1.5 Å to another site, or changes what an H is bonded to. It keeps any trapped electrons at every minimum and saddle on its way, and in r²SCAN has a barrier back of at least 0.15 eV. Its barrier is r²SCAN's highest saddle over the start, with no zero-point energy or correction for images. Where it has several, those within 0.1 eV of that one were tested too, and some lower ones, as where its prefactor is large. Its rate adds the waiting time over any of them that lengthens the wait by a quarter or more in some method. An untested one may still be the slowest. A rate is along that one way, and counts no time in any minimum but the start. A hop's end may fall further. A single hop may be undone, so these aren't the activation energies of diffusion. Climbing-image nudged elastic bands (NEBs) ran towards the likeliest neighbouring minima. A saddle was sought at each hump, and any that converged was relaxed down both sides, until saddles, or NEBs with no hump, joined the two ends, or a few rounds had run. The lowest hops found are given, with each sort of end in turn. Rates are from harmonic transition-state theory with quantum modes and no thermal expansion, times Skodje and Truhlar's tunnelling factor for a parabolic barrier. A prefactor is one saddle's rate divided by exp(−barrier/kT), so it includes the zero-point energy, which the barrier leaves out. Every method's rate has r²SCAN's prefactor, in which any other mode within 15 cm⁻¹ of zero counts as 15. The modes are the whole cell's, at the lower cutoff. Structures and charges are r²SCAN's. A metal counts as bonded to O and to H within 2.6 and 2.35 Å for Sn and 2.5 and 2.25 Å for Zn. A bond to O is broken or made if it passes that by 0.15 Å on both sides. Coordinates are in Å from the O, the vacant site, the H or the middle of two H.", "film's_making": "The film is modelled by 6 cubic and periodic cells of 155 atoms, with no surface and no hydrogen of their own. They're fully oxidised (Sn at +4, Zn at +2), so no cation dopes them, and they have no carriers. A learned potential cooled each from a melt, at 30 K/ps from 1,900 to 700 K, at no pressure. Its cations began mixed at random, and cells so small can't show whether they would separate. r²SCAN relaxed the cells to zero pressure, though a cube keeps a shear stress, mostly of 1 to 2 GPa, and aged them: it put a vacancy (neutral, and +2) or a proton at each O, or a hydride beside each metal atom, relaxed, undid that and relaxed again, and kept forms that were over 0.04 eV lower with no O–O or metal–metal bond. A wider search can still find lower ones. A sputtered or ALD film isn't made so, and its structure may differ.", "known_errors": "A random sample of defects was repeated, across some tens of amorphous oxides of In or Sn with various other cations. At the same structures, 55 r²SCAN barriers differed in VASP by 0.04 eV (root mean square; 5% of their mean). Against the RPA at the same structures, 227 barriers differed by 14% of their mean in r²SCAN, 8% in HSE06, 7% in DD-PBE0 and 18% in HISS (root mean squares). On average r²SCAN's were 7% lower, and HISS's 7% higher. The following tests are of the same methods in amorphous In–Ga–Zn oxides, and not in this film. At 34 sites r²SCAN's search was repeated with twice the effort and another seed. Of their 50 lowest barriers, 37 stayed within 0.05 eV. The rest moved by a median of 24%, and three several-fold, mostly as the defect began in another form. At the full cutoff and with opposite finite differences, 12 hops' r²SCAN prefactors moved by 0.08 of a decade (root mean square; 20%), but the harmonic approximation itself wasn't tested. Converged again in cells eight times as large, in r²SCAN at the lower cutoff, 61 barriers moved by 0.10 eV (root mean square; 12% of their mean), and most where the defect rearranges the film widely. Nine more had saddles whose filled level lay over r²SCAN's conduction edge or within 0.3 eV of it, and at least four of those ionised. Even with their electrons kept at the defect, the nine fell by 25% on average (17% in HSE06 at those structures), and two by over 75%. ", "lab_check": "Nothing that this method gives for defects in this film has been checked against measurements. Against six measured amorphous oxides with Sn or Mg, HSE06's gaps were on average 31% too narrow, and HISS's and DD-PBE0's 12 and 15% off (root mean squares). What follows is of the same method in oxides of In, Ga and Zn alone. We found no measured barrier or rate that is known to be this defect's, so these values are unchecked. Models of films' anneals and transistors' drift that were built on like calculations have missed their tests against measurements.", "cell": {"atoms": "Sn31 Zn31 O93", "side_Å": 12.52, "film's_density_g/cm³": 6.2}, "site": "cell 5, site 131 (SnZn2), an O that was chosen at random, apart from its cell's others", "charges": [{"charge": "+2", "start": {"vacant_O_site_in_the_perfect_film": {"its_metals_(and_how_many_O_each_has)": "Zn at 1.89 Å (4 O), Zn at 1.97 Å (4 O), Sn at 2.02 Å (6 O)", "Bader_charge_e": -1.26, "electron's_potential_energy_over_the_mean_at_O_eV": 0.69}}, "search": "12 relaxations at neighbouring places, 19 NEBs and 18 saddles", "hops": [{"hop": "the vacancy moves", "saddles_on_the_way": 3, "film's_change": {"furthest_move": "O by 2.74 Å", "move_over_0.5_Å": "5 O, 2 Sn and 4 Zn", "bonds_broken": "3 Sn–O and 4 Zn–O", "bonds_made": "3 Sn–O and 6 Zn–O"}, "saddle": {"its_unstable_mode_moves_most": "O", "moving_O's_metals": "Zn at 1.88 Å (4 O), Sn at 1.91 Å (5 O)", "atoms_within_3.5_Å_of_the_moving_O_xyz": "O 0.00 0.00 0.00; Zn -0.71 1.18 1.28; Sn 1.26 -1.43 -0.19; O -2.06 -1.01 -1.44; O 1.10 -1.49 -2.19; Zn -2.71 0.75 -0.66; O 0.88 2.44 1.27; O 2.79 -0.43 0.61; Zn 2.44 1.50 0.43; O -0.93 0.30 2.97; O -2.16 2.23 0.46; O -2.61 -1.69 1.12; O 1.18 -2.81 1.47", "imaginary_wavenumber_cm⁻¹": 51}, "end": {"metals_about_the_emptied_site": "Sn3Zn"}, "end_over_the_start_eV": {"r²SCAN": 0.4, "HSE06": 0.56, "DD-PBE0": 0.6, "HISS": 0.94, "HSE06, relaxed": 0.56}, "barrier_eV": {"r²SCAN": 0.64, "HSE06": 0.76, "DD-PBE0": 0.79, "HISS": 1.05, "HSE06, relaxed": 0.76}, "barrier's_range_across_methods": {"eV": 0.41, "percent_of_their_mean": 51}, "zero-point_change_eV": -0.1, "other_saddles_that_slow_it": [{"over_r²SCAN's_highest_eV": {"r²SCAN": -0.01, "HSE06": 0.01, "DD-PBE0": 0.02, "HISS": 0.08}, "imaginary_wavenumber_cm⁻¹": 99, "zero-point_change_eV": -0.1, "prefactor_THz": {"100 °C": 1000.0, "250 °C": 700.0, "400 °C": 590.0}}], "rates": {"100 °C": {"prefactor_THz": 870.0, "log10_of_the_rate_per_second": {"r²SCAN": 6.1, "HSE06": 4.3, "DD-PBE0": 3.9, "HISS": -0.2, "HSE06, relaxed": 4.4}, "range_in_decades": 6.3}, "250 °C": {"prefactor_THz": 620.0, "log10_of_the_rate_per_second": {"r²SCAN": 8.4, "HSE06": 7.1, "DD-PBE0": 6.8, "HISS": 3.9, "HSE06, relaxed": 7.2}, "range_in_decades": 4.5}, "400 °C": {"prefactor_THz": 530.0, "log10_of_the_rate_per_second": {"r²SCAN": 9.7, "HSE06": 8.7, "DD-PBE0": 8.5, "HISS": 6.2, "HSE06, relaxed": 8.8}, "range_in_decades": 3.5}}, "notes": ["Its rates count the other saddle given too, while the barrier and the prefactor beside them are those of r²SCAN's highest alone. A height over it is from single points at both saddles, as the search left them, with spin tested only at a narrow gap. Relaxed HSE06 takes HSE06's."]}, {"hop": "the vacancy moves", "saddles_on_the_way": 3, "film's_change": {"furthest_move": "O by 2.75 Å", "move_over_0.5_Å": "3 O, 5 Zn and 1 Sn", "bonds_broken": "3 Sn–O and 5 Zn–O", "bonds_made": "3 Sn–O and 6 Zn–O"}, "saddle": {"its_unstable_mode_moves_most": "Sn", "moving_O's_metals": "Sn at 2.08 Å (6 O), Sn at 2.22 Å (6 O), Zn at 2.32 Å (5 O)", "atoms_within_3.5_Å_of_the_moving_O_xyz": "O 0.00 0.00 0.00; Sn 0.25 -1.03 -1.79; Sn -2.22 0.11 -0.03; Zn -0.30 1.16 1.99; O 0.33 -0.66 2.54; Sn 1.94 -1.12 1.50; O 0.34 0.79 -2.61; O -1.83 -1.23 -1.70; O 0.17 -2.76 -0.68; O -2.09 1.76 -1.26; O -2.23 1.28 1.64; O -2.46 -1.61 0.93; Zn -0.44 2.57 -1.87; O 3.05 -1.01 -0.20; O 1.27 2.34 1.84; Zn 1.61 2.98 0.00", "imaginary_wavenumber_cm⁻¹": 94}, "end": {"metals_about_the_emptied_site": "Sn2Zn"}, "end_over_the_start_eV": {"r²SCAN": 0.2, "HSE06": 0.28, "DD-PBE0": 0.31, "HISS": 0.44, "HSE06, relaxed": 0.28}, "barrier_eV": {"r²SCAN": 1.08, "HSE06": 1.33, "DD-PBE0": 1.37, "HISS": 1.79, "HSE06, relaxed": 1.31}, "barrier's_range_across_methods": {"eV": 0.7, "percent_of_their_mean": 51}, "zero-point_change_eV": -0.14, "rates": {"100 °C": {"prefactor_THz": 2900.0, "log10_of_the_rate_per_second": {"r²SCAN": 0.8, "HSE06": -2.5, "DD-PBE0": -3.1, "HISS": -8.7, "HSE06, relaxed": -2.3}, "range_in_decades": 9.5}, "250 °C": {"prefactor_THz": 1700.0, "log10_of_the_rate_per_second": {"r²SCAN": 4.8, "HSE06": 2.4, "DD-PBE0": 2.0, "HISS": -2.0, "HSE06, relaxed": 2.6}, "range_in_decades": 6.8}, "400 °C": {"prefactor_THz": 1400.0, "log10_of_the_rate_per_second": {"r²SCAN": 7.0, "HSE06": 5.2, "DD-PBE0": 4.9, "HISS": 1.8, "HSE06, relaxed": 5.3}, "range_in_decades": 5.3}}, "notes": ["Its prefactor is unusually large, as the modes are much softer at the saddle. The harmonic rate may be too high, or another of its saddles may limit it."]}, {"hop": "the vacancy moves", "saddles_on_the_way": 1, "film's_change": {"furthest_move": "O by 1.70 Å", "move_over_0.5_Å": "5 O and 2 Zn", "bonds_broken": "3 Sn–O and 2 Zn–O", "bonds_made": "3 Sn–O and 1 Zn–O"}, "saddle": {"its_unstable_mode_moves_most": "O", "moving_O's_metals": "Zn at 2.05 Å (4 O), Zn at 2.24 Å (4 O), Sn at 2.26 Å (6 O), Sn at 2.45 Å (6 O)", "atoms_within_3.5_Å_of_the_moving_O_xyz": "O 0.00 0.00 0.00; Zn 0.26 1.38 1.48; Zn -1.80 1.34 -0.10; Sn -1.04 -2.00 0.17; Sn 2.15 -1.15 0.24; O 0.73 -2.27 1.16; O -1.84 -1.07 1.71; O 1.97 -1.22 -1.75; O -1.09 2.76 0.92; O -1.51 -2.12 -1.88; O 0.12 0.64 3.25; O -0.10 0.46 -3.29; O -2.18 1.47 -2.05; Sn -1.88 -0.41 -2.84", "imaginary_wavenumber_cm⁻¹": 110}, "end": {"metals_about_the_emptied_site": "Sn2Zn"}, "end_over_the_start_eV": {"r²SCAN": 1.31, "HSE06": 1.34, "DD-PBE0": 1.35, "HISS": 1.42, "HSE06, relaxed": 1.33}, "barrier_eV": {"r²SCAN": 1.48, "HSE06": 1.54, "DD-PBE0": 1.55, "HISS": 1.66, "HSE06, relaxed": 1.53}, "barrier's_range_across_methods": {"eV": 0.18, "percent_of_their_mean": 12}, "zero-point_change_eV": -0.04, "rates": {"100 °C": {"prefactor_THz": 54.0, "log10_of_the_rate_per_second": {"r²SCAN": -6.2, "HSE06": -7.0, "DD-PBE0": -7.2, "HISS": -8.7, "HSE06, relaxed": -6.9}, "range_in_decades": 2.5}, "250 °C": {"prefactor_THz": 52.0, "log10_of_the_rate_per_second": {"r²SCAN": -0.5, "HSE06": -1.1, "DD-PBE0": -1.2, "HISS": -2.3, "HSE06, relaxed": -1.0}, "range_in_decades": 1.8}, "400 °C": {"prefactor_THz": 52.0, "log10_of_the_rate_per_second": {"r²SCAN": 2.7, "HSE06": 2.2, "DD-PBE0": 2.1, "HISS": 1.3, "HSE06, relaxed": 2.3}, "range_in_decades": 1.4}}}]}, {"charge": "0", "start": {"vacant_O_site_in_the_perfect_film": {"its_metals_(and_how_many_O_each_has)": "Zn at 1.89 Å (4 O), Zn at 1.97 Å (4 O), Sn at 2.02 Å (6 O)", "Bader_charge_e": -1.26, "electron's_potential_energy_over_the_mean_at_O_eV": 0.69}, "trapped_electrons": {"of_the_highest_filled_level": "Sn with 3 O has 17% (and gains 0.91 e), Zn with 3 O has 11% (and gains 0.26 e)", "closest_of_those_metals": "Sn–Zn at 2.63 Å, against 3.56 in the perfect film"}}, "search": "13 relaxations at neighbouring places, 10 NEBs and 16 saddles", "ionising": "It can give electrons to the conduction band. In r²SCAN the lowest such way found has its top 0.62 eV over the start. That is only an upper bound, and has no rate, since the band lies well over its true edge at this k-point. That way is lower than any hop that was found at this charge, so in r²SCAN it would probably ionise first.", "hops": [{"hop": "the vacancy moves", "saddles_on_the_way": 1, "film's_change": {"furthest_move": "O by 3.42 Å", "move_over_0.5_Å": "1 O, 1 Sn and 1 Zn", "bonds_broken": "1 Sn–O and 3 Zn–O", "bonds_made": "2 Sn–O and 2 Zn–O"}, "saddle": {"its_unstable_mode_moves_most": "O", "moving_O's_metals": "Zn at 2.06 Å (4 O), Sn at 2.15 Å (5 O), Sn at 2.39 Å (5 O)", "atoms_within_3.5_Å_of_the_moving_O_xyz": "O 0.00 0.00 0.00; Zn 1.36 1.11 -1.06; Sn 0.52 -1.87 0.93; Sn -1.41 0.59 -1.83; Zn -0.80 0.05 2.61; O -1.84 -2.31 0.12; O -1.07 -1.40 -2.45; Zn -2.88 -0.51 0.81; Zn 0.75 -1.86 -2.33; O 0.80 1.14 2.77; O 1.09 -2.82 -0.70; Zn 2.50 0.54 1.80; O -2.31 0.96 1.92; O 2.16 -0.23 -2.32; O 3.09 0.93 -0.07; O 2.29 -1.46 1.91; O -3.12 -0.28 -1.15", "imaginary_wavenumber_cm⁻¹": 262}, "end": {"trapped_electrons": {"of_the_highest_filled_level": "Sn with 4 O has 17% (and gains 0.87 e), Zn with 3 O has 12% (and gains 0.29 e)", "closest_of_those_metals": "Sn–Zn at 2.82 Å, against 3.59 in the perfect film"}, "metals_about_the_emptied_site": "SnZn2"}, "end_over_the_start_eV": {"r²SCAN": 0.3, "HSE06": 0.33, "DD-PBE0": 0.34, "HISS": 0.42, "HSE06, relaxed": 0.32}, "barrier_eV": {"r²SCAN": 1.86, "HSE06": 2.17, "DD-PBE0": 2.27, "HISS": 2.77, "HSE06, relaxed": 2.17}, "barrier's_range_across_methods": {"eV": 0.91, "percent_of_their_mean": 41}, "zero-point_change_eV": -0.11, "rates": {"100 °C": {"prefactor_THz": 1700.0, "log10_of_the_rate_per_second": {"r²SCAN": -9.8, "HSE06": -14.1, "DD-PBE0": -15.4, "HISS": -22.2, "HSE06, relaxed": -14.1}, "range_in_decades": 12.3}, "250 °C": {"prefactor_THz": 1100.0, "log10_of_the_rate_per_second": {"r²SCAN": -2.8, "HSE06": -5.9, "DD-PBE0": -6.8, "HISS": -11.6, "HSE06, relaxed": -5.9}, "range_in_decades": 8.8}, "400 °C": {"prefactor_THz": 910.0, "log10_of_the_rate_per_second": {"r²SCAN": 1.1, "HSE06": -1.3, "DD-PBE0": -2.0, "HISS": -5.8, "HSE06, relaxed": -1.3}, "range_in_decades": 6.8}}}], "notes": ["The search went on past any minimum in which its electrons stayed on the same two metals, or in the same lone pair of a Sn, Sb or Ge, and counted that as its own site."]}], "note_on_the_runs": "A run of rough relaxations has up to four, with the time of all and the steps of the longest.", "run_times": ["rough r²SCAN relaxations of a search, in our DFT code, 7 runs (154 atoms): 85 to 542 s each on 4 vCPUs (AMD EPYC, Intel Xeon).", "rough r²SCAN bands, with their saddles and descents, in our DFT code, 29 runs (154 atoms): 339 to 5,604 s each on 4 vCPUs (AMD EPYC, Intel Xeon).", "r²SCAN saddle search and single point, in our DFT code, 5 runs (154 atoms): 376 to 780 s each on 8 vCPUs (AMD EPYC, Intel Xeon).", "single points in HSE06, DD-PBE0, HISS, with the search for lower states, in our DFT code, 7 runs (154 atoms): 599 to 1,750 s each on 16 vCPUs (AMD EPYC, Intel Xeon).", "HSE06 saddle search and single point, in our DFT code, 4 runs (154 atoms): 559 to 1,194 s each on 16 vCPUs (AMD EPYC, Intel Xeon).", "r²SCAN relaxation and single point, in our DFT code, 4 runs (154 atoms): 189 to 229 s each on 8 vCPUs (AMD EPYC).", "HSE06 relaxation and single point, in our DFT code, 4 runs (154 atoms): 334 to 674 s each on 16 vCPUs (AMD EPYC, Intel Xeon).", "the whole cell's rough r²SCAN force constants, by finite differences, in our DFT code, 4 runs (154 atoms): 2,176 to 2,801 s each on 16 vCPUs (AMD EPYC).", "single points in HSE06, DD-PBE0, HISS, with the search for lower states, in our DFT code (154 atoms): 2,116 s on 32 vCPUs (AMD EPYC).", "the whole cell's rough r²SCAN force constants, by finite differences, in our DFT code, 4 runs (154 atoms): 131 to 150 s each on one H100.", "single points in r²SCAN, HSE06, DD-PBE0, HISS, with the search for lower states, in our DFT code, 3 runs (154 atoms): 37 to 49 s each on one H100."]}